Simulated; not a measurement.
{"property": "ideal compressive strength", "host": "TiSi2", "host_structure": "C54", "load": "compression along [0 0 1]", "series": ["Ideal strengths of C54 TiSi2", "The ideal strength of C54 crystals in compression along [0 0 1]"], "definition": "The crystal is shortened along [0 0 1], which is z, with its atoms and the other five stresses relaxed. The stress and strain along z count as positive in compression. The x axis is along [1 0 0]. The ideal strength is the first peak of the true stress against the engineering strain, along a path that keeps the cell's periodicity and the symmetry that the load leaves. It is an upper bound for a crystal with no defects, and real ones usually fail far below it.", "method": "r²SCAN, PBEsol and RPBE each relaxed the crystal and followed its own path, in VASP 6.6.1 (a patched build), in a cell of 6 atoms with 1,000 k-points and Methfessel–Paxton smearing of 0.2 eV. All values are from plane waves to 600 eV and the PAW datasets Ti_sv_GW and Si. Stresses were corrected for the basis's Pulay stress. An optimiser of ours relaxed whatever the load's symmetry leaves free, until what was left should change the stress by about 1% or 0.02 GPa, though a point, even the peak, can be some 6% high where the crystal is about to give way. The highest point was then nudged, within that symmetry, and relaxed again more tightly. A fall of under 2% or 0.12 GPa isn't counted as a peak. The peak is the highest calculated point, so its strain can be off by half a step, and its stress can be about 2% low. The runs had no spin, and at the highest stress a start from parallel moments found no lower state. r²SCAN's path was tested near its highest stress, and further back if it was unstable there. The test took the phonons by finite displacements (Phonopy), at the 6 wavevectors of a supercell of 36 atoms with 125 k-points, and long waves in every direction from the elastic constants under that stress. It misses instabilities at other wavevectors, and any that has healed by that strain. Wavevectors are in the conventional cell's reciprocal vectors. A long wave's stiffness isn't given where a phonon at Γ is imaginary. There is no spin–orbit coupling, zero-point motion or temperature.", "known_errors": "Values of this sort haven't been checked against measurements. In a sample of cases, a finer k-mesh with less smearing moved most peaks by under 1%, but several metals' by up to 7%. Where a curve pauses, the mesh can also decide whether that pause counts as the first peak, and so change the value severalfold. Single points in a second code, our DFT code, on the same structures gave most peak stresses within 2%, and all over 1 GPa within 6%. A metal's first slope is less certain than its peak. ", "peak_stress_GPa": {"r2SCAN": 85.3, "PBEsol": 85.1, "RPBE": 76.5}, "agreement": "The methods span 8.8 GPa, or 11% of their mean size.", "strain_at_the_peak_percent": {"r2SCAN": 16.6, "PBEsol": 16.6, "RPBE": 17.0}, "how_the_path_ends": {"r2SCAN, PBEsol and RPBE": "The stress passes through a smooth peak."}, "earlier_instability": "In r²SCAN the path becomes unstable at very roughly 14.5% strain and 79.4 GPa, which is 93% of its highest stress, by a long elastic wave that runs along about (0, 0, 1) in x, y and z and moves the atoms along (1, 0, 0), or else by a phonon at Γ, which is imaginary in the same test. The tests place it only between 77.4 and 84.9 GPa. Beyond that the crystal would leave this path. It may fail there, or turn into a less symmetric form that carries more, which wasn't followed.", "peak_stress_over_modulus_under_this_load_r2SCAN": 0.203, "unstrained_crystal": {"space_group": "Fddd (70)", "conventional_cell_to_which_the_indices_refer": {"r2SCAN": {"a_ang": 8.234, "b_ang": 4.782, "c_ang": 8.514}, "PBEsol": {"a_ang": 8.185, "b_ang": 4.764, "c_ang": 8.499}, "RPBE": {"a_ang": 8.318, "b_ang": 4.834, "c_ang": 8.601}}, "modulus_under_this_load_from_the_elastic_constants_r2SCAN_GPa": 421, "the_same_from_a_parabola_through_the_path's_first_three_points_r2SCAN_GPa": 425, "structure_r2SCAN": {"cell_ang": [[4.117, 0.0, -4.257], [0.0, 2.391, -4.257], [4.117, 2.391, 0.0]], "atoms_ang": ["Ti 0.000 0.000 0.000", "Ti 6.176 3.586 -6.386", "Si 2.778 2.391 -4.257", "Si 5.456 2.391 -4.257", "Si 3.397 1.195 -2.129", "Si 0.720 1.195 -2.129"]}}, "path_r2SCAN": {"columns": ["strain_percent", "stress_GPa", "energy_meV_per_atom", "volume_change_percent", "strain_along_x_percent", "strain_along_y_percent", "the_Ti–Si_bond_that_stretches_most_ang"], "rows": ["0.0 | 0.0 | 0.0 | 0.0 | 0.0 | 0.0 | 2.74", "0.8 | 3.49 | 1.2 | -0.6 | 0.0 | 0.2 | 2.745", "2.0 | 9.03 | 7.7 | -1.4 | 0.1 | 0.5 | 2.754", "4.0 | 19.0 | 32.2 | -2.7 | 0.2 | 1.1 | 2.77", "6.0 | 29.6 | 75.1 | -3.8 | 0.4 | 1.9 | 2.793", "8.0 | 41.1 | 138.5 | -4.7 | 0.7 | 2.9 | 2.817", "10.0 | 53.5 | 224.4 | -5.4 | 1.1 | 3.9 | 2.843", "12.0 | 66.0 | 334.5 | -6.1 | 1.5 | 5.2 | 2.873", "14.0 | 77.4 | 468.9 | -6.3 | 1.9 | 6.9 | 2.912", "16.0 | 84.9 | 625.6 | -5.4 | 2.8 | 9.6 | 2.976", "16.6 | 85.3 | 676.2 | -4.7 | 3.1 | 10.8 | 3.006", "18.0 | 82.9 | 796.8 | -2.7 | 3.9 | 14.2 | 3.085"]}, "tests_of_stability_r2SCAN": {"columns": ["strain_percent", "lowest_phonon", "stiffness_of_the_softest_long_wave_GPa"], "rows": ["10.0 | 3.73 THz at q = (0, 0.333, 1) | 43.6", "14.0 | 2.05 THz at q = (1, 0, 0) | 11.3", "16.0 | 3.22i THz at q = (1, 0, 0) | –"]}, "path_PBEsol_strain_percent_and_stress_GPa": "0.0 0.02; 0.8 3.47; 2.0 8.96; 4.0 18.8; 6.0 29.4; 8.0 40.7; 10.0 52.8; 12.0 65.3; 14.0 76.6; 16.0 84.5; 16.6 85.1; 18.0 82.4", "path_RPBE_strain_percent_and_stress_GPa": "0.0 0.01; 0.8 3.12; 2.0 8.06; 4.0 16.9; 6.0 26.5; 8.0 36.7; 10.0 47.7; 12.0 59.0; 14.0 69.2; 16.0 75.6; 17.0 76.5; 17.5 75.0; 18.0 72.4", "at_the_highest_stress_r2SCAN": {"space_group": "Fddd (70)", "stresses_xx_yy_zz_yz_xz_xy_GPa_tension_positive": [0.06, 0.14, -85.3, 0.0, 0.0, 0.0], "bonds_in_the_cell_with_their_lengths_unstrained_and_here_ang": ["8 Ti–Si: 2.74 to 3.01", "4 Si–Si: 2.79 to 3.00", "2 Si–Si: 2.68 to 2.84", "4 Ti–Si: 2.78 to 2.83", "4 Si–Si: 2.52 to 2.33", "8 Ti–Si: 2.55 to 2.32"], "structure": {"cell_ang": [[4.247, 0.0, -3.55], [0.0, 2.649, -3.55], [4.247, 2.649, 0.0]], "atoms_ang": ["Ti 0.000 0.000 0.000", "Ti 6.370 3.974 -5.326", "Si 2.826 2.649 -3.550", "Si 5.667 2.649 -3.550", "Si 3.543 1.325 -1.775", "Si 0.703 1.325 -1.775"]}}, "run_times": ["r²SCAN relaxation of the crystal, in VASP (6 atoms): 535 s on 32 vCPUs (AMD EPYC).", "r²SCAN relaxations along the path, in VASP (6 atoms): 945 s on 32 vCPUs (AMD EPYC).", "r²SCAN single point at the peak, and a trial of moments, in VASP (6 atoms): 201 s on 32 vCPUs (AMD EPYC).", "r²SCAN phonons and stiffness of the unstrained crystal, in VASP (36 atoms): 5,038 s on 32 vCPUs (AMD EPYC).", "r²SCAN phonons and stiffness of the strained crystal, in VASP, 3 runs (36 atoms): 4,922 to 7,303 s each on 32 vCPUs (AMD EPYC, Intel Xeon).", "PBEsol relaxation of the crystal, in VASP (6 atoms): 117 s on 32 vCPUs (AMD EPYC).", "PBEsol relaxations along the path, in VASP (6 atoms): 519 s on 32 vCPUs (AMD EPYC).", "RPBE relaxation of the crystal, in VASP (6 atoms): 116 s on 32 vCPUs (Intel Xeon).", "RPBE relaxations along the path, in VASP (6 atoms): 628 s on 32 vCPUs (AMD EPYC)."]}